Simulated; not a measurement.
{"formula": "FrNaF2", "space_group": "P4/nmm", "property": "Bader charges", "method": {"name": "r²SCAN, with Bader's analysis of the density", "program": "our DFT code", "known_error": "In our tests on over 100 crystals, our DFT code's and VASP's mean charges of an element differed by 0.01 e in the median, and by about 0.3 e at most, in perchlorates, where our DFT code's match a calculation with all the electrons."}, "notes": ["A Bader charge is not an oxidation state: in a salt it's usually smaller, and in an alloy it also counts how the atoms share the space.", "Our own script averages the atoms' charges, and gives any maximum of the density on a bond between two like atoms of a non-metal or metalloid to those atoms.", "The values leave out spin–orbit coupling.", "The remaining notes are on the crystal's structure and ground state.", "Nearly all the compounds of Fr from which the hull is built are copies of like elements' compounds, so a missing competing phase is likelier than usual.", "The gap of a halide in r²SCAN is typically 25 to 35% too narrow, by our tests.", "With spin–orbit coupling a gap in r²SCAN is usually too narrow, so it needn't be nearer the real one than the gap without."], "values": {"mean_charges_e": {"Fr": 0.91, "Na": 0.89, "F": -0.9}, "mean_basin_volumes_Å3": {"Fr": 38.9, "Na": 8.1, "F": 17.4}}, "structure": {"origin_choice": 2, "cell": {"a": 4.345, "c": 8.673}, "sites": [["Fr", "2c", 0.25, 0.25, 0.3181], ["Na", "2c", 0.25, 0.25, 0.9236], ["F", "2a", 0.75, 0.25, 0], ["F", "2c", 0.25, 0.25, 0.6677]], "relaxed_in": "r²SCAN", "starting_structure": "a guess, made by putting other elements into another crystal's structure, with its cell estimated from like compounds, by learned potentials and a fit to DFT's volumes"}, "ground_state": {"method": "r²SCAN", "program": "our DFT code", "energy_above_hull_meV_per_atom": 20, "magnetic_order": "none"}, "run_times": {"this_property": ["Our DFT code, r²SCAN single point with Bader charges (8 atoms, 216 k-points): 12 s on 4 vCPUs (Intel Xeon)."]}}